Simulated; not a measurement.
{"material": "P-3m1 Ta₂C(01-11) on R-3m CuAlO₂(01-12)", "family": "metals on semiconductors and insulators", "design": {"substrate": "CuAlO2", "film": "Ta2C", "fit": 1}, "method": "One abrupt interface between two stoichiometric slabs in vacuum, at 0 K, with the film strained to the substrate. Indices are on the axes of each space group's standard setting. Each crystal was relaxed beforehand in r²SCAN+rVV10 in VASP. The learned potential PET-MAD ranked its faces and endings, and with D3 chose the arrangement, and but for magnetic metals and some other magnets set the film's thinning and inner displacements and each slab's far face, which DFT holds as they are. r²SCAN+rVV10 in our DFT code (PAW, 480 eV, dipole correction) relaxed up to 6 Å on each side of the interface, and the same atoms of each slab alone, for up to three pairs of endings. The values are those of the pair with the highest work of separation less the cost of its two cuts, which is the potential's less what the bare slabs gain in DFT. Band edges are those of the unstrained bulk crystals in HSE06, plus any spin–orbit shift from r²SCAN in VASP, lined up by the atoms' potentials in each slab's middle, and followed to the interface along any field there.", "check_against_measurements": {"summary": "The barriers were compared with published measurements on 249 pairs, whatever face was measured and with a pair's two barriers related by its measured gap, and were 0.45 eV off for electrons and 0.53 for holes (root mean square), with the largest misses on wide gaps. Their differences between two substrates under one metal beat predicting none, though for electrons only narrowly without the gaps of over 5 eV, but those between two metals on one substrate didn't: they were 0.44 eV off against 0.38, though 70% of those measured at 0.2 eV or more had the right sign. The works were compared with those of 62 pairs, mostly from liquid drops on ceramics or glass and then raised by 28% (the median by which the solid metals' calculated surface energies exceed their liquids' measured surface tensions), and were 0.76 J/m² too high on average, most of all on nitrides, SiC and diamond, and their differences were worse than predicting none (1.04 against 0.54 J/m²). The dipole is unchecked. Where two metals' barriers were calculated to differ by 0.65 eV or more, the measured difference was typically a third of that, so a ranking of metals is the calculation's, and may not hold in real contacts. The 25 electron barriers that were calculated at 0.6 eV or less, with 1.5 eV or more for holes, were 0.5 eV too low on average. About a fifth of the library was added after this comparison: most of its magnets, ordered alloys and semimetals, every crystal of over 24 atoms, and those with Pr, Nd or a noble gas. Eleven electron barriers with those metals, seven of them Cr's, were then 0.77 eV off, or 0.43 without Cr on BN, which was 2.2 eV too low. Three more were stopped unfinished.", "properties": {"electron barrier": {"bar": "missed, with an error in a change of substrate of 0.63 eV, against a bar of 0.40 and 1.31 for predicting no change", "least_change_taken_as_resolved": "0.65 eV"}, "hole barrier": {"bar": "missed, with an error in a change of substrate of 0.80 eV, against a bar of 0.40 and 1.71 for predicting no change", "least_change_taken_as_resolved": "0.8 eV"}}, "failed": {"a barrier's change between two metals on one substrate": "an error of 0.44 eV, against a bar of 0.40 and 0.38 for predicting no change", "work of separation": "an error in a change of 1.04 J/m², against a bar of 0.45 and 0.54 for predicting no change"}}, "known_limit": "Against measurements of liquid metals on crystals with a gap, this method's works of separation did worse than predicting no change. They are those of ideal, clean faces, and can be many times the measured ones, above all on diamond, SiC and nitrides. Our DFT code often warns that a k-mesh, which is shifted off Γ, lacks the crystal's symmetry. For 107 bulk crystals with that warning, the HSE06 gaps were within 0.1 eV of VASP's. Its effect on the slabs is untested.", "warnings": ["Nothing tests how far the two crystals would react in time, or whether this interface could be grown. Other faces, endings or oxygen contents can give very different values."], "caution": "Some of these results are doubtful; see the notes after them.", "substrate": {"formula": "CuAlO2", "space_group": "R-3m", "lattice_lengths_A": [2.834, 2.834, 16.945], "face": "(01-12)", "cells_in_the_ending": 1, "outer_planes_before_relaxing": "O, CuAl at 0.5 Å, O at 1.0 Å, O at 2.4 Å", "on_the_relaxed_bare_face": "each element's outermost atom lies at a depth of 0.0 Å for O, 0.5 Å for Cu and 0.6 Å for Al", "hse06_gap_eV": 3.5, "r2scan_rvv10_gap_without_spin_orbit_coupling_eV": 2.24, "spin_orbit_coupling_included": true, "bare_ionisation_energy_eV": 5.93, "bare_electron_affinity_eV": 2.43}, "film": {"formula": "Ta2C", "space_group": "P-3m1", "lattice_lengths_A": [3.103, 3.103, 4.935], "face": "(01-11)", "cells_in_the_ending": 1, "outer_planes_before_relaxing": "TaC, Ta at 0.4 Å, TaC at 2.5 Å, Ta at 2.7 Å", "on_the_relaxed_bare_face": "each element's outermost atom lies at a depth of 0.0 Å for C and 0.0 Å for Ta", "note": "The lattice lengths are the unstrained crystal's, and the bare levels the strained film's.", "bare_work_function_eV": 4.51}, "fit": "4 cells of Ta₂C(01-11) on 4 of CuAlO₂(01-12), with [1-213] along [2-1-10], in 66.7 Å² and 188 atoms; the film is strained by −0.5% and −3.9% in the plane and +1.7% along its normal", "values": {"electron_barrier_eV": 1.25, "hole_barrier_eV": 2.24, "work_of_separation_J_per_m2": 1.85, "shortest_distance_across_A": 2.05, "interface_dipole_eV": 0.82}, "standard_errors": {}, "definitions": {"electron_barrier_eV": "The substrate's conduction edge less the Fermi level.", "hole_barrier_eV": "The Fermi level less the substrate's valence edge.", "work_of_separation_J_per_m2": "The energy to part the interface into two relaxed slabs, with the film still strained.", "shortest_distance_across_A": "The shortest distance between an atom of the substrate and one of the film.", "interface_dipole_eV": "How far joining raises the film's levels against the substrate's, from where a common vacuum level puts them."}, "search": ["the learned potential PET-MAD, with D3's dispersion, relaxed 32 placings, and has a work of separation of 2.06 J/m² for this one", "CuAlO₂ ends, before relaxing and in one cell of its face, in O, CuAl at 0.5 Å, O at 1.0 Å, O at 2.4 Å", "Ta₂C ends, before relaxing and in one cell of its face, in TaC, Ta at 0.4 Å, TaC at 2.5 Å, Ta at 2.7 Å"], "other_endings": [], "bonding": "shortest distance across 2.05 Å (C–Cu, the film's atom first); contacts within 1.17 times their covalent radii and 0.7 Å of both atoms' shortest: C–Cu 1.5 per nm² at 2.05 Å, Ta–O 9.0 per nm² at 2.09–2.49 Å, Ta–Cu 12.0 per nm² at 2.54–3.11 Å, Ta–Al 3.0 per nm² at 3.06–3.21 Å", "structure": {"cell_A": [[-5.669, 0.0, 0.0], [-2.834, -11.761, 0.0], [0.0, 0.0, 43.2]], "symbols": "O Cu Al O O Cu Al O O Cu Al O O Cu Al O O Cu Al O O Cu Al O O Cu Al O O Cu Al O O Cu Al O O Cu Al O O Cu Al O O Cu Al O O Cu Al O O Cu Al O O Cu Al O O Cu Al O O Cu Al O O Cu Al O O Cu Al O O Cu Al O O Cu Al O O Cu Al O O Cu Al O O Cu Al O O Cu Al O O Cu Al O O Cu Al O O Cu Al O O Cu Al O O Cu Al O O Cu Al O O Cu Al O Ta C Ta Ta C Ta Ta C Ta Ta C Ta Ta C Ta Ta C Ta Ta C Ta Ta C Ta Ta C Ta Ta C Ta Ta C Ta Ta C Ta Ta C Ta Ta C Ta Ta C Ta Ta C Ta Ta C Ta Ta C Ta Ta C Ta Ta C Ta", "substrate_atoms": 128, "positions_from_the_learned_potential_A": [[-4.25, -3.06, 6.89], [-4.25, -4.85, 7.37], [-5.67, -2.09, 7.45], [-4.25, -0.79, 7.8], [-5.67, -2.34, 9.28], [-5.67, -4.13, 9.76], [-4.25, -1.17, 9.73], [-5.67, -0.03, 10.23], [-4.25, -1.63, 11.58], [-4.25, -3.42, 12.09], [-5.67, -0.47, 12.09], [-4.25, -5.2, 12.61], [-5.67, -0.94, 13.93], [-5.67, -2.73, 14.45], [-4.25, -5.67, 14.45], [-5.67, -4.52, 14.97], [-4.25, -0.26, 16.29], [-4.25, -2.05, 16.81], [-5.67, -4.99, 16.81], [-4.25, -3.84, 17.32], [-5.67, -5.46, 18.65], [-5.67, -1.37, 19.16], [-4.25, -4.31, 19.16], [-5.68, -3.16, 19.7], [-4.27, -4.77, 21.04], [-4.28, -0.68, 21.47], [-5.7, -3.63, 21.54], [-4.29, -2.45, 22.03], [-5.7, -4.03, 23.39], [-6.34, -5.27, 24.71], [-4.32, -2.84, 23.85], [-5.72, -1.82, 24.51], [-1.42, -3.06, 6.89], [-1.42, -4.85, 7.37], [-2.83, -2.09, 7.45], [-1.42, -0.79, 7.8], [-2.84, -2.34, 9.28], [-2.83, -4.13, 9.76], [-1.42, -1.17, 9.73], [-2.83, -0.03, 10.23], [-1.42, -1.63, 11.58], [-1.42, -3.42, 12.09], [-2.83, -0.47, 12.09], [-1.42, -5.2, 12.61], [-2.83, -0.94, 13.93], [-2.83, -2.73, 14.45], [-1.42, -5.67, 14.45], [-2.83, -4.52, 14.97], [-1.42, -0.26, 16.29], [-1.42, -2.05, 16.81], [-2.83, -4.99, 16.81], [-1.42, -3.84, 17.32], [-2.83, -5.46, 18.65], [-2.83, -1.37, 19.16], [-1.42, -4.31, 19.16], [-2.84, -3.15, 19.7], [-1.44, -4.76, 21.04], [-1.41, -0.68, 21.5], [-2.87, -3.6, 21.52], [-1.47, -2.45, 22.06], [-2.92, -4.04, 23.44], [-2.88, -5.88, 23.81], [-1.49, -2.82, 23.92], [-2.94, -1.7, 24.34], [-4.25, -8.94, 6.89], [-4.25, -10.73, 7.37], [-5.67, -7.97, 7.45], [-4.25, -6.67, 7.8], [-5.67, -8.22, 9.28], [-5.67, -10.01, 9.76], [-4.25, -7.05, 9.73], [-5.67, -5.91, 10.23], [-4.25, -7.51, 11.58], [-4.25, -9.3, 12.09], [-5.67, -6.36, 12.09], [-4.25, -11.08, 12.61], [-5.67, -6.82, 13.93], [-5.67, -8.61, 14.45], [-4.25, -11.55, 14.45], [-5.67, -10.4, 14.97], [-4.25, -6.14, 16.29], [-4.25, -7.93, 16.81], [-5.67, -10.87, 16.81], [-4.25, -9.72, 17.32], [-5.67, -11.34, 18.65], [-5.67, -7.25, 19.16], [-4.25, -10.19, 19.16], [-5.65, -9.03, 19.69], [-4.22, -10.65, 21.02], [-4.21, -6.56, 21.54], [-5.63, -9.52, 21.5], [-4.21, -8.34, 22.11], [-5.62, -9.97, 23.3], [-5.28, -11.39, 24.62], [-4.18, -8.9, 23.92], [-5.75, -8.3, 25.06], [-7.09, -8.94, 6.89], [-7.09, -10.73, 7.37], [-2.83, -7.97, 7.45], [-7.09, -6.67, 7.8], [-2.84, -8.22, 9.28], [-2.83, -10.01, 9.76], [-7.09, -7.05, 9.73], [-2.83, -5.91, 10.23], [-7.09, -7.51, 11.58], [-7.09, -9.3, 12.09], [-2.83, -6.36, 12.09], [-7.09, -11.08, 12.61], [-2.83, -6.82, 13.93], [-2.83, -8.61, 14.45], [-7.09, -11.55, 14.45], [-2.83, -10.4, 14.97], [-7.09, -6.14, 16.29], [-7.09, -7.93, 16.81], [-2.83, -10.87, 16.81], [-7.09, -9.72, 17.32], [-2.83, -11.34, 18.65], [-2.83, -7.25, 19.16], [-7.09, -10.19, 19.16], [-2.83, -9.03, 19.7], [-7.07, -10.65, 21.01], [-7.1, -6.55, 21.51], [-2.81, -9.51, 21.5], [-7.04, -8.34, 22.02], [-2.77, -10.01, 23.41], [-5.63, -0.0, 24.1], [-7.03, -8.84, 23.77], [-2.72, -7.7, 24.31], [-5.14, -3.42, 36.3], [-3.38, -4.54, 36.31], [-2.3, -2.71, 35.99], [-3.57, -4.6, 34.01], [-2.45, -2.75, 33.86], [-6.29, -3.84, 33.66], [-2.72, -2.82, 31.68], [-6.56, -3.89, 31.45], [-5.43, -2.02, 31.23], [-1.14, -3.94, 29.26], [-5.7, -2.09, 29.02], [-3.87, -3.16, 28.86], [-5.87, -2.13, 26.77], [-4.76, -0.25, 26.67], [-2.33, -4.36, 26.59], [-4.43, -6.36, 36.3], [-2.67, -7.48, 36.31], [-1.6, -5.65, 35.99], [-2.86, -7.54, 34.01], [-1.74, -5.69, 33.86], [-5.59, -6.78, 33.66], [-2.01, -5.76, 31.68], [-5.85, -6.83, 31.45], [-4.72, -4.96, 31.23], [-6.12, -6.89, 29.26], [-4.99, -5.03, 29.07], [-3.16, -6.12, 28.89], [-5.17, -5.06, 26.96], [-4.08, -3.25, 26.58], [-7.37, -7.26, 26.33], [-3.72, -9.3, 36.3], [-7.63, -10.42, 36.31], [-6.56, -8.59, 35.99], [-7.82, -10.48, 34.01], [-6.7, -8.63, 33.86], [-4.88, -9.72, 33.66], [-6.97, -8.7, 31.68], [-5.14, -9.77, 31.45], [-4.02, -7.9, 31.23], [-5.4, -9.84, 29.26], [-4.29, -7.97, 29.06], [-2.46, -9.05, 28.86], [-4.51, -8.0, 26.95], [-3.44, -6.17, 26.65], [-6.58, -10.18, 26.57], [-0.18, -0.48, 36.3], [-4.09, -1.6, 36.31], [-5.85, -11.53, 35.99], [-4.28, -1.66, 34.01], [-5.99, -11.57, 33.86], [-1.33, -0.9, 33.66], [-6.26, -11.64, 31.68], [-1.6, -0.95, 31.45], [-3.31, -10.85, 31.23], [-1.84, -1.02, 29.25], [-3.57, -10.91, 29.05], [-4.58, -0.25, 28.88], [-3.75, -10.96, 26.9], [-2.72, -9.13, 26.61], [-3.0, -1.4, 26.42]], "relaxed_positions_A": [[-4.25, -3.06, 6.89], [-4.25, -4.85, 7.37], [-5.67, -2.09, 7.45], [-4.25, -0.79, 7.8], [-5.67, -2.34, 9.28], [-5.67, -4.13, 9.76], [-4.25, -1.17, 9.73], [-5.67, -0.03, 10.23], [-4.25, -1.63, 11.58], [-4.25, -3.42, 12.09], [-5.67, -0.47, 12.09], [-4.25, -5.2, 12.61], [-5.67, -0.94, 13.93], [-5.67, -2.73, 14.45], [-4.25, -5.67, 14.45], [-5.67, -4.52, 14.97], [-4.25, -0.26, 16.29], [-4.25, -2.05, 16.81], [-5.67, -4.99, 16.81], [-4.25, -3.84, 17.32], [-5.67, -5.46, 18.65], [-5.67, -1.37, 19.16], [-4.25, -4.31, 19.16], [-5.68, -3.16, 19.69], [-4.26, -4.78, 21.02], [-4.25, -0.69, 21.42], [-5.69, -3.63, 21.54], [-4.28, -2.45, 22.0], [-5.68, -4.04, 23.37], [-6.32, -5.29, 24.67], [-4.31, -2.81, 23.83], [-5.69, -1.82, 24.46], [-1.42, -3.06, 6.89], [-1.42, -4.85, 7.37], [-2.83, -2.09, 7.45], [-1.42, -0.79, 7.8], [-2.84, -2.34, 9.28], [-2.83, -4.13, 9.76], [-1.42, -1.17, 9.73], [-2.83, -0.03, 10.23], [-1.42, -1.63, 11.58], [-1.42, -3.42, 12.09], [-2.83, -0.47, 12.09], [-1.42, -5.2, 12.61], [-2.83, -0.94, 13.93], [-2.83, -2.73, 14.45], [-1.42, -5.67, 14.45], [-2.83, -4.52, 14.97], [-1.42, -0.26, 16.29], [-1.42, -2.05, 16.81], [-2.83, -4.99, 16.81], [-1.42, -3.84, 17.32], [-2.83, -5.46, 18.65], [-2.83, -1.37, 19.16], [-1.42, -4.31, 19.16], [-2.84, -3.16, 19.68], [-1.44, -4.78, 21.03], [-1.43, -0.7, 21.44], [-2.86, -3.61, 21.54], [-1.45, -2.45, 22.04], [-2.9, -4.02, 23.46], [-2.92, -5.87, 23.92], [-1.46, -2.77, 23.9], [-2.92, -1.66, 24.3], [-4.25, -8.94, 6.89], [-4.25, -10.73, 7.37], [-5.67, -7.97, 7.45], [-4.25, -6.67, 7.8], [-5.67, -8.22, 9.28], [-5.67, -10.01, 9.76], [-4.25, -7.05, 9.73], [-5.67, -5.91, 10.23], [-4.25, -7.51, 11.58], [-4.25, -9.3, 12.09], [-5.67, -6.36, 12.09], [-4.25, -11.08, 12.61], [-5.67, -6.82, 13.93], [-5.67, -8.61, 14.45], [-4.25, -11.55, 14.45], [-5.67, -10.4, 14.97], [-4.25, -6.14, 16.29], [-4.25, -7.93, 16.81], [-5.67, -10.87, 16.81], [-4.25, -9.72, 17.32], [-5.67, -11.34, 18.65], [-5.67, -7.25, 19.16], [-4.25, -10.19, 19.16], [-5.66, -9.03, 19.68], [-4.23, -10.66, 21.0], [-4.21, -6.57, 21.54], [-5.63, -9.51, 21.5], [-4.22, -8.35, 22.09], [-5.62, -9.96, 23.3], [-5.21, -11.35, 24.64], [-4.18, -8.92, 23.9], [-5.83, -8.28, 25.08], [-7.09, -8.94, 6.89], [-7.09, -10.73, 7.37], [-2.83, -7.97, 7.45], [-7.09, -6.67, 7.8], [-2.84, -8.22, 9.28], [-2.83, -10.01, 9.76], [-7.09, -7.05, 9.73], [-2.83, -5.91, 10.23], [-7.09, -7.51, 11.58], [-7.09, -9.3, 12.09], [-2.83, -6.36, 12.09], [-7.09, -11.08, 12.61], [-2.83, -6.82, 13.93], [-2.83, -8.61, 14.45], [-7.09, -11.55, 14.45], [-2.83, -10.4, 14.97], [-7.09, -6.14, 16.29], [-7.09, -7.93, 16.81], [-2.83, -10.87, 16.81], [-7.09, -9.72, 17.32], [-2.83, -11.34, 18.65], [-2.83, -7.25, 19.16], [-7.09, -10.19, 19.16], [-2.83, -9.03, 19.69], [-7.07, -10.66, 21.0], [-7.11, -6.56, 21.53], [-2.82, -9.53, 21.52], [-7.04, -8.35, 22.03], [-2.79, -10.05, 23.37], [-5.32, 0.21, 24.68], [-7.07, -8.89, 23.8], [-2.78, -7.73, 24.32], [-5.16, -3.36, 36.27], [-3.4, -4.48, 36.29], [-2.33, -2.65, 35.97], [-3.59, -4.54, 33.98], [-2.47, -2.69, 33.84], [-6.32, -3.78, 33.63], [-2.74, -2.76, 31.65], [-6.58, -3.83, 31.43], [-5.45, -1.96, 31.21], [-1.15, -3.88, 29.24], [-5.71, -2.03, 29.0], [-3.89, -3.09, 28.83], [-5.9, -2.09, 26.75], [-4.8, -0.22, 26.61], [-2.33, -4.34, 26.56], [-4.45, -6.3, 36.27], [-2.7, -7.42, 36.29], [-1.62, -5.59, 35.97], [-2.88, -7.48, 33.98], [-1.77, -5.63, 33.84], [-5.61, -6.72, 33.63], [-2.03, -5.7, 31.65], [-5.87, -6.77, 31.43], [-4.75, -4.9, 31.21], [-6.13, -6.83, 29.24], [-5.0, -4.97, 29.06], [-3.18, -6.06, 28.85], [-5.19, -5.02, 26.92], [-4.1, -3.22, 26.54], [-7.39, -7.23, 26.35], [-3.75, -9.24, 36.27], [-7.66, -10.36, 36.29], [-6.58, -8.53, 35.97], [-7.84, -10.42, 33.98], [-6.73, -8.57, 33.84], [-4.9, -9.66, 33.63], [-6.99, -8.64, 31.65], [-5.16, -9.71, 31.43], [-4.04, -7.84, 31.21], [-5.42, -9.78, 29.26], [-4.31, -7.92, 29.05], [-2.48, -8.97, 28.87], [-4.54, -7.96, 26.93], [-3.48, -6.14, 26.6], [-6.6, -10.14, 26.55], [-0.2, -0.42, 36.27], [-4.11, -1.54, 36.29], [-5.87, -11.47, 35.97], [-4.3, -1.6, 33.98], [-6.02, -11.51, 33.84], [-1.36, -0.84, 33.63], [-6.28, -11.58, 31.65], [-1.62, -0.89, 31.43], [-3.33, -10.78, 31.21], [-1.86, -0.97, 29.24], [-3.58, -10.86, 29.06], [-4.6, -0.19, 28.84], [-3.81, -10.89, 26.93], [-2.76, -9.08, 26.64], [-3.01, -1.37, 26.37]], "largest_force_eV_per_A": 0.067}, "notes_on_the_results": {"warnings": ["The crystals have begun to react or mix, and the values include that. These atoms have lost at least half of their shortest bonds to their own crystal, and are bonded to the other: 1 Cu of CuAlO₂ (from O to Ta)."]}, "run_times": ["structure search with the learned potential PET-MAD and D3 (188 atoms): 454 s on 16 vCPUs (AMD EPYC).", "r²SCAN+rVV10 potentials and edges of a bulk crystal in our DFT code (4 atoms): 5 s on 16 vCPUs (AMD EPYC).", "HSE06 band edges of a bulk crystal in our DFT code (4 atoms): 6 s on 16 vCPUs (AMD EPYC).", "r²SCAN+rVV10 relaxation of a slab in our DFT code, 3 runs (60 to 188 atoms): 135 to 1,136 s each on 16 vCPUs (AMD EPYC).", "r²SCAN+rVV10 single point of a slab in our DFT code (188 atoms): 442 s on 60 vCPUs (Intel Xeon).", "r²SCAN+rVV10 single point of a slab in our DFT code, 2 runs (60 to 128 atoms): 89 to 176 s each on 16 vCPUs (AMD EPYC)."]}